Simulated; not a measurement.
{"material": "P-43m Cu₃VS₄(110) on Pnma TcP₃(100)", "family": "junctions of semiconductors and insulators", "design": {"substrate": "TcP3", "film": "Cu3VS4", "fit": 1}, "method": "One abrupt interface between two stoichiometric slabs in vacuum, at 0 K, with the film strained to the substrate. Indices are on the axes of each space group's standard setting. Each crystal was relaxed beforehand in r²SCAN+rVV10 in VASP. The learned potential PET-MAD ranked its faces and endings, and with D3 chose the arrangement, and but for magnetic metals and some other magnets set the film's thinning and inner displacements and each slab's far face, which DFT holds as they are. r²SCAN+rVV10 in our DFT code (PAW, 480 eV, dipole correction) relaxed up to 6 Å on each side of the interface, and the same atoms of each slab alone, for up to three pairs of endings. The values are those of the pair with the highest work of separation less the cost of its two cuts, which is the potential's less what the bare slabs gain in DFT. That pair's bare film is then compared, by its shape, with a table, made once beforehand, of the substrates that this library's calculations relaxed for the same cut of its face. Here the most like of them lies clearly above the lowest in a cell that tiles this one, of those with no more paired anions. So the film is also started from that lowest slab, strained to fit, and relaxed and run in the same way as the search's. It ends 0.18 J/m² lower, so the work of separation, the film's bare levels and the dipole are that film's. The field that carries the film's band edges to the interface in the joined cell is still fitted with the search's own film. Band edges are those of the unstrained bulk crystals in HSE06, plus any spin–orbit shift, lined up by the atoms' potentials in each slab's middle, and followed to the interface along any field there. The spin–orbit shifts of TcP₃ and Cu₃VS₄ are from r²SCAN in VASP.", "check_against_measurements": {"summary": "The valence offsets were compared with published measurements on 103 pairs, whatever face was measured, and the conduction offsets on 40, many of them derived from measured gaps. They were 0.91 and 0.93 eV off (root mean square). Half of the valence offsets were within 0.38 eV, but 19 missed by over 1 eV, and the worst by 3.9 eV. Sorted afterwards, those with a face that is said to be made neutral by a partly filled plane, or with a warning of a field, did no better than predicting no change, and those with a gap of over 6 eV were about 1.2 eV off. The work and the dipole are unchecked. About a fifth of the library was added after this comparison: most of its magnets, ordered alloys and semimetals, every crystal of over 24 atoms, and those with Pr, Nd or a noble gas.", "properties": {"valence offset": {"bar": "missed, with a mean error in a change of 0.92 eV, against a bar of 0.35 and 1.76 for predicting no change", "least_change_taken_as_resolved": "0.95 eV"}, "conduction offset": {"bar": "missed, with a mean error in a change of 0.70 eV, against a bar of 0.35 and 1.42 for predicting no change", "least_change_taken_as_resolved": "0.95 eV"}}}, "warnings": ["Nothing tests how far the two crystals would react in time, or whether this interface could be grown. Other faces, endings or oxygen contents can give very different values."], "caution": "Some of these results are doubtful; see the notes after them.", "substrate": {"formula": "TcP3", "space_group": "Pnma", "lattice_lengths_A": [15.343, 3.106, 5.129], "face": "(100)", "cells_in_the_ending": 1, "outer_planes_before_relaxing": "P, Tc at 0.9 Å, P at 1.4 Å, P at 3.0 Å", "on_the_relaxed_bare_face": "each element's outermost atom lies at a depth of 0.0 Å for P and 1.0 Å for Tc", "hse06_gap_eV": 0.95, "r2scan_rvv10_gap_without_spin_orbit_coupling_eV": 0.52, "spin_orbit_coupling_included": true, "bare_ionisation_energy_eV": 5.55, "bare_electron_affinity_eV": 4.6}, "film": {"formula": "Cu3VS4", "space_group": "P-43m", "lattice_lengths_A": [5.342, 5.342, 5.342], "face": "(110)", "cells_in_the_ending": 1, "outer_planes_before_relaxing": "CuS, CuVS₂ at 1.9 Å (the cut goes through a plane of Cu₂S₂, and leaves it partly filled, with CuS)", "on_the_relaxed_bare_face": "each element's outermost atom lies at a depth of 0.0 Å for S, 1.7 Å for V and 1.8 Å for Cu", "note": "The lattice lengths are the unstrained crystal's, and the bare levels the strained film's.", "hse06_gap_eV": 2.0, "r2scan_rvv10_gap_without_spin_orbit_coupling_eV": 1.19, "spin_orbit_coupling_included": true, "bare_ionisation_energy_eV": 7.02, "bare_electron_affinity_eV": 5.02}, "fit": "2 cells of Cu₃VS₄(110) on 5 of TcP₃(100), with [001] along [001], in 79.6 Å² and 216 atoms; the film is strained by +2.8% and −4.0% in the plane and −0.1% along its normal", "values": {"valence_offset_eV": -0.35, "conduction_offset_eV": 0.7, "work_of_separation_J_per_m2": 0.8, "shortest_distance_across_A": 2.13, "interface_dipole_eV": 1.12, "alignment": "straddling (type I), with the lower conduction edge in TcP₃ and the higher valence edge in TcP₃"}, "standard_errors": {}, "definitions": {"valence_offset_eV": "The film's valence edge less the substrate's.", "conduction_offset_eV": "The film's conduction edge less the substrate's.", "work_of_separation_J_per_m2": "The energy to part the interface into two relaxed slabs, with the film still strained.", "shortest_distance_across_A": "The shortest distance between an atom of the substrate and one of the film.", "interface_dipole_eV": "How far joining raises the film's levels against the substrate's, from where a common vacuum level puts them."}, "search": ["the learned potential PET-MAD, with D3's dispersion, relaxed 32 placings, and has a work of separation of 1.17 J/m² for this one, against its own bare slabs", "TcP₃ ends, before relaxing and in one cell of its face, in P, Tc at 0.9 Å, P at 1.4 Å, P at 3.0 Å", "Cu₃VS₄ ends, before relaxing and in one cell of its face, in CuS, CuVS₂ at 1.9 Å (the cut goes through a plane of Cu₂S₂, and leaves it partly filled, with CuS)"], "other_endings": [], "bonding": "shortest distance across 2.13 Å (Cu–P, the film's atom first); contacts within 1.17 times their covalent radii and 0.7 Å of both atoms' shortest: Cu–P 3.8 per nm² at 2.13–2.31 Å, S–Tc 2.5 per nm² at 2.60–2.84 Å, Cu–Tc 2.5 per nm² at 2.69–2.77 Å", "structure": {"cell_A": [[0.0, 5.129, 0.0], [-15.528, 0.0, 0.0], [0.0, 0.0, 60.48]], "symbols": "P Tc P P P P Tc P P Tc P P P P Tc P P Tc P P P P Tc P P Tc P P P P Tc P P Tc P P P P Tc P P Tc P P P P Tc P P Tc P P P P Tc P P Tc P P P P Tc P P Tc P P P P Tc P P Tc P P P P Tc P P Tc P P P P Tc P P Tc P P P P Tc P P Tc P P P P Tc P P Tc P P P P Tc P P Tc P P P P Tc P Cu S Cu V S S S Cu Cu S Cu V S S S Cu Cu S Cu V S S S Cu Cu S Cu V S S S Cu Cu S Cu V S S S Cu Cu S Cu V S S S Cu Cu S Cu V S S S Cu Cu S Cu V S S S Cu Cu S Cu V S S S Cu Cu S Cu V S S S Cu Cu S Cu V S S S Cu Cu S Cu V S S S Cu", "substrate_atoms": 120, "positions_from_the_learned_potential_A": [[-10.11, 2.45, 7.42], [-11.66, 0.88, 8.32], [-10.1, 4.25, 8.64], [-11.65, 1.86, 10.31], [-10.1, 3.37, 10.68], [-11.65, 0.92, 12.31], [-10.09, 4.36, 12.8], [-11.65, 2.68, 13.66], [-10.09, 0.11, 14.99], [-11.65, 1.8, 15.86], [-10.09, 3.48, 16.35], [-11.65, 0.75, 17.97], [-10.09, 4.38, 18.36], [-11.65, 1.64, 19.98], [-10.09, 3.33, 20.47], [-11.65, 5.02, 21.34], [-10.09, 2.45, 22.67], [-11.65, 0.77, 23.53], [-10.09, 4.21, 24.03], [-11.65, 1.73, 25.72], [-10.05, 3.26, 26.05], [-11.62, 0.65, 27.76], [-9.8, 4.21, 28.06], [-11.58, 2.74, 28.54], [-7.0, 2.45, 7.42], [-8.55, 0.88, 8.32], [-7.0, 4.25, 8.64], [-8.54, 1.86, 10.31], [-6.99, 3.37, 10.68], [-8.54, 0.92, 12.31], [-6.99, 4.36, 12.8], [-8.54, 2.68, 13.66], [-6.99, 0.11, 14.99], [-8.54, 1.8, 15.86], [-6.99, 3.48, 16.35], [-8.54, 0.75, 17.97], [-6.99, 4.38, 18.36], [-8.54, 1.64, 19.98], [-6.99, 3.33, 20.47], [-8.54, 5.02, 21.34], [-6.99, 2.45, 22.67], [-8.54, 0.77, 23.53], [-6.99, 4.22, 24.01], [-8.5, 1.76, 25.64], [-6.98, 3.31, 26.01], [-8.41, 0.88, 27.68], [-6.88, 4.24, 28.06], [-8.4, 2.61, 29.0], [-3.89, 2.45, 7.42], [-5.44, 0.88, 8.32], [-3.89, 4.25, 8.64], [-5.44, 1.86, 10.31], [-3.88, 3.37, 10.68], [-5.43, 0.92, 12.31], [-3.88, 4.36, 12.8], [-5.43, 2.68, 13.66], [-3.88, 0.11, 14.99], [-5.43, 1.8, 15.86], [-3.88, 3.48, 16.35], [-5.43, 0.75, 17.97], [-3.88, 4.38, 18.36], [-5.43, 1.64, 19.98], [-3.88, 3.33, 20.47], [-5.43, 5.02, 21.34], [-3.88, 2.45, 22.67], [-5.43, 0.77, 23.53], [-3.88, 4.21, 24.0], [-5.44, 1.81, 25.56], [-3.86, 3.29, 25.99], [-5.41, 0.8, 27.47], [-3.93, 4.24, 27.97], [-5.43, 2.53, 28.74], [-0.79, 2.45, 7.42], [-2.34, 0.88, 8.32], [-0.79, 4.25, 8.64], [-2.33, 1.86, 10.31], [-0.78, 3.37, 10.68], [-2.33, 0.92, 12.31], [-0.78, 4.36, 12.8], [-2.33, 2.68, 13.66], [-0.78, 0.11, 14.99], [-2.33, 1.8, 15.86], [-0.78, 3.48, 16.35], [-2.33, 0.75, 17.97], [-0.78, 4.38, 18.36], [-2.33, 1.64, 19.98], [-0.78, 3.33, 20.47], [-2.33, 5.02, 21.34], [-0.78, 2.45, 22.67], [-2.33, 0.77, 23.53], [-0.78, 4.21, 24.0], [-2.34, 1.75, 25.66], [-0.8, 3.28, 26.0], [-2.4, 0.86, 27.71], [-0.87, 4.23, 27.99], [-2.34, 2.66, 28.97], [-13.21, 2.45, 7.42], [-14.76, 0.88, 8.32], [-13.21, 4.25, 8.64], [-14.75, 1.86, 10.31], [-13.2, 3.37, 10.68], [-14.75, 0.92, 12.31], [-13.2, 4.36, 12.8], [-14.75, 2.68, 13.66], [-13.2, 0.11, 14.99], [-14.75, 1.8, 15.86], [-13.2, 3.48, 16.35], [-14.75, 0.75, 17.97], [-13.2, 4.38, 18.36], [-14.75, 1.64, 19.98], [-13.2, 3.33, 20.47], [-14.75, 5.02, 21.34], [-13.2, 2.45, 22.67], [-14.75, 0.77, 23.53], [-13.2, 4.2, 24.04], [-14.76, 1.77, 25.62], [-13.23, 3.27, 26.08], [-14.88, 0.85, 27.6], [-13.47, 4.24, 28.16], [-14.95, 2.57, 28.93], [-0.03, 3.99, 52.72], [-1.93, 4.98, 53.06], [-1.96, 1.18, 51.22], [-2.0, 3.74, 51.22], [-0.09, 2.47, 51.17], [-11.53, 2.53, 51.26], [-2.0, 4.97, 49.4], [-11.69, 3.73, 49.34], [-0.05, 3.78, 49.32], [-13.62, 4.97, 49.26], [-13.63, 1.18, 47.44], [-13.62, 3.74, 47.44], [-11.79, 2.5, 47.44], [-15.45, 2.5, 47.44], [-13.62, 4.97, 45.61], [-0.03, 3.76, 45.55], [-11.68, 3.76, 45.55], [-1.97, 4.97, 45.49], [-1.98, 1.18, 43.67], [-1.97, 3.74, 43.66], [-0.14, 2.5, 43.66], [-11.57, 2.5, 43.66], [-1.97, 4.97, 41.84], [-11.68, 3.76, 41.77], [-0.03, 3.76, 41.78], [-13.62, 4.97, 41.72], [-13.63, 1.18, 39.89], [-13.62, 3.74, 39.89], [-11.79, 2.5, 39.89], [-15.45, 2.5, 39.89], [-13.62, 4.97, 38.06], [-0.03, 3.76, 38.0], [-11.68, 3.76, 38.0], [-1.97, 4.97, 37.94], [-1.97, 1.17, 36.12], [-1.98, 3.73, 36.12], [-0.15, 2.5, 36.11], [-11.57, 2.51, 36.11], [-2.01, 4.97, 34.3], [-11.7, 3.84, 34.27], [-0.04, 3.8, 34.24], [-13.65, 5.06, 34.23], [-13.66, 1.29, 32.45], [-13.64, 3.84, 32.4], [-11.8, 2.59, 32.36], [-15.43, 2.66, 32.29], [-13.61, 5.11, 30.6], [-11.92, 3.66, 30.44], [-7.79, 3.99, 52.72], [-9.69, 4.98, 53.06], [-9.72, 1.18, 51.22], [-9.77, 3.74, 51.22], [-7.85, 2.47, 51.17], [-3.77, 2.53, 51.26], [-9.76, 4.97, 49.4], [-3.93, 3.73, 49.34], [-7.81, 3.78, 49.32], [-5.85, 4.97, 49.26], [-5.86, 1.18, 47.44], [-5.86, 3.74, 47.44], [-4.03, 2.5, 47.44], [-7.69, 2.5, 47.44], [-5.86, 4.97, 45.61], [-7.79, 3.76, 45.55], [-3.91, 3.76, 45.55], [-9.74, 4.97, 45.49], [-9.75, 1.18, 43.67], [-9.74, 3.74, 43.66], [-7.91, 2.5, 43.66], [-3.81, 2.5, 43.66], [-9.74, 4.97, 41.84], [-3.91, 3.76, 41.77], [-7.8, 3.76, 41.78], [-5.85, 4.97, 41.72], [-5.86, 1.18, 39.89], [-5.86, 3.74, 39.89], [-4.03, 2.5, 39.89], [-7.69, 2.5, 39.89], [-5.86, 4.97, 38.06], [-7.79, 3.76, 38.0], [-3.91, 3.76, 38.0], [-9.74, 4.97, 37.94], [-9.75, 1.17, 36.12], [-9.73, 3.74, 36.11], [-7.91, 2.49, 36.11], [-3.81, 2.49, 36.14], [-9.73, 4.97, 34.28], [-3.94, 3.76, 34.27], [-7.83, 3.68, 34.17], [-5.9, 4.91, 34.15], [-5.94, 1.08, 32.31], [-5.86, 3.64, 32.36], [-4.04, 2.34, 32.48], [-7.67, 2.5, 32.22], [-5.76, 4.85, 30.5], [-4.03, 3.1, 30.43]], "relaxed_positions_A": [[-10.11, 2.45, 7.42], [-11.66, 0.88, 8.32], [-10.1, 4.25, 8.64], [-11.65, 1.86, 10.31], [-10.1, 3.37, 10.68], [-11.65, 0.92, 12.31], [-10.09, 4.36, 12.8], [-11.65, 2.68, 13.66], [-10.09, 0.11, 14.99], [-11.65, 1.8, 15.86], [-10.09, 3.48, 16.35], [-11.65, 0.75, 17.97], [-10.09, 4.38, 18.36], [-11.65, 1.64, 19.98], [-10.09, 3.33, 20.47], [-11.65, 5.02, 21.34], [-10.09, 2.45, 22.67], [-11.65, 0.77, 23.53], [-10.09, 4.2, 24.03], [-11.65, 1.74, 25.73], [-10.05, 3.27, 26.06], [-11.63, 0.73, 27.77], [-9.74, 4.26, 28.03], [-11.55, 2.85, 28.58], [-7.0, 2.45, 7.42], [-8.55, 0.88, 8.32], [-7.0, 4.25, 8.64], [-8.54, 1.86, 10.31], [-6.99, 3.37, 10.68], [-8.54, 0.92, 12.31], [-6.99, 4.36, 12.8], [-8.54, 2.68, 13.66], [-6.99, 0.11, 14.99], [-8.54, 1.8, 15.86], [-6.99, 3.48, 16.35], [-8.54, 0.75, 17.97], [-6.99, 4.38, 18.36], [-8.54, 1.64, 19.98], [-6.99, 3.33, 20.47], [-8.54, 5.02, 21.34], [-6.99, 2.45, 22.67], [-8.54, 0.77, 23.53], [-6.98, 4.22, 24.02], [-8.49, 1.77, 25.63], [-6.97, 3.32, 26.02], [-8.37, 0.93, 27.66], [-6.86, 4.28, 28.06], [-8.4, 2.62, 29.03], [-3.89, 2.45, 7.42], [-5.44, 0.88, 8.32], [-3.89, 4.25, 8.64], [-5.44, 1.86, 10.31], [-3.88, 3.37, 10.68], [-5.43, 0.92, 12.31], [-3.88, 4.36, 12.8], [-5.43, 2.68, 13.66], [-3.88, 0.11, 14.99], [-5.43, 1.8, 15.86], [-3.88, 3.48, 16.35], [-5.43, 0.75, 17.97], [-3.88, 4.38, 18.36], [-5.43, 1.64, 19.98], [-3.88, 3.33, 20.47], [-5.43, 5.02, 21.34], [-3.88, 2.45, 22.67], [-5.43, 0.77, 23.53], [-3.88, 4.22, 24.01], [-5.43, 1.81, 25.59], [-3.88, 3.31, 26.0], [-5.4, 0.87, 27.54], [-3.91, 4.28, 28.01], [-5.46, 2.55, 28.88], [-0.79, 2.45, 7.42], [-2.34, 0.88, 8.32], [-0.79, 4.25, 8.64], [-2.33, 1.86, 10.31], [-0.78, 3.37, 10.68], [-2.33, 0.92, 12.31], [-0.78, 4.36, 12.8], [-2.33, 2.68, 13.66], [-0.78, 0.11, 14.99], [-2.33, 1.8, 15.86], [-0.78, 3.48, 16.35], [-2.33, 0.75, 17.97], [-0.78, 4.38, 18.36], [-2.33, 1.64, 19.98], [-0.78, 3.33, 20.47], [-2.33, 5.02, 21.34], [-0.78, 2.45, 22.67], [-2.33, 0.77, 23.53], [-0.78, 4.21, 24.01], [-2.35, 1.79, 25.64], [-0.81, 3.3, 26.01], [-2.41, 0.89, 27.67], [-0.88, 4.29, 28.0], [-2.35, 2.7, 28.98], [-13.21, 2.45, 7.42], [-14.76, 0.88, 8.32], [-13.21, 4.25, 8.64], [-14.75, 1.86, 10.31], [-13.2, 3.37, 10.68], [-14.75, 0.92, 12.31], [-13.2, 4.36, 12.8], [-14.75, 2.68, 13.66], [-13.2, 0.11, 14.99], [-14.75, 1.8, 15.86], [-13.2, 3.48, 16.35], [-14.75, 0.75, 17.97], [-13.2, 4.38, 18.36], [-14.75, 1.64, 19.98], [-13.2, 3.33, 20.47], [-14.75, 5.02, 21.34], [-13.2, 2.45, 22.67], [-14.75, 0.77, 23.53], [-13.2, 4.21, 24.06], [-14.77, 1.78, 25.62], [-13.23, 3.27, 26.11], [-14.9, 0.91, 27.62], [-13.55, 4.27, 28.23], [-14.99, 2.58, 29.02], [-0.09, 4.03, 52.81], [-1.98, 5.02, 53.15], [-2.01, 1.21, 51.32], [-2.06, 3.77, 51.32], [-0.14, 2.51, 51.27], [-11.59, 2.56, 51.35], [-2.06, 5.01, 49.49], [-11.75, 3.76, 49.43], [-0.1, 3.82, 49.41], [-13.67, 5.01, 49.35], [-13.68, 1.21, 47.53], [-13.68, 3.77, 47.53], [-11.85, 2.54, 47.53], [-15.51, 2.54, 47.53], [-13.68, 5.01, 45.7], [-0.09, 3.8, 45.64], [-11.73, 3.8, 45.64], [-2.03, 5.01, 45.58], [-2.04, 1.21, 43.76], [-2.03, 3.77, 43.75], [-0.2, 2.54, 43.75], [-11.63, 2.54, 43.75], [-2.03, 5.01, 41.93], [-11.73, 3.8, 41.87], [-0.09, 3.8, 41.87], [-13.67, 5.01, 41.81], [-13.68, 1.21, 39.98], [-13.68, 3.77, 39.98], [-11.85, 2.54, 39.98], [-15.51, 2.54, 39.98], [-13.68, 5.01, 38.15], [-0.09, 3.8, 38.09], [-11.73, 3.8, 38.09], [-2.03, 5.01, 38.03], [-2.04, 1.2, 36.22], [-2.04, 3.76, 36.22], [-0.21, 2.53, 36.22], [-11.62, 2.55, 36.18], [-2.06, 5.01, 34.4], [-11.75, 3.89, 34.33], [-0.1, 3.83, 34.38], [-13.71, 5.09, 34.34], [-13.75, 1.31, 32.53], [-13.77, 3.88, 32.5], [-11.91, 2.62, 32.43], [-15.54, 2.67, 32.46], [-13.76, 5.12, 30.67], [-12.25, 3.54, 30.47], [-7.85, 4.03, 52.81], [-9.75, 5.02, 53.15], [-9.78, 1.21, 51.32], [-9.82, 3.77, 51.32], [-7.91, 2.51, 51.27], [-3.83, 2.56, 51.35], [-9.82, 5.01, 49.49], [-3.98, 3.76, 49.43], [-7.87, 3.82, 49.41], [-5.91, 5.01, 49.35], [-5.92, 1.21, 47.53], [-5.91, 3.77, 47.53], [-4.08, 2.54, 47.53], [-7.75, 2.54, 47.53], [-5.91, 5.01, 45.7], [-7.85, 3.8, 45.64], [-3.97, 3.8, 45.64], [-9.79, 5.01, 45.58], [-9.8, 1.21, 43.76], [-9.79, 3.77, 43.75], [-7.96, 2.54, 43.75], [-3.86, 2.54, 43.75], [-9.79, 5.01, 41.93], [-3.97, 3.8, 41.87], [-7.85, 3.8, 41.87], [-5.91, 5.01, 41.81], [-5.92, 1.21, 39.98], [-5.91, 3.77, 39.98], [-4.08, 2.54, 39.98], [-7.75, 2.54, 39.98], [-5.91, 5.01, 38.15], [-7.85, 3.8, 38.09], [-3.97, 3.8, 38.09], [-9.79, 5.01, 38.03], [-9.8, 1.21, 36.2], [-9.78, 3.77, 36.2], [-7.97, 2.53, 36.2], [-3.87, 2.52, 36.24], [-9.77, 5.01, 34.37], [-3.98, 3.78, 34.37], [-7.86, 3.71, 34.26], [-5.93, 4.94, 34.24], [-5.93, 1.1, 32.41], [-5.86, 3.68, 32.42], [-4.06, 2.38, 32.58], [-7.67, 2.52, 32.33], [-5.69, 4.91, 30.57], [-3.94, 3.13, 30.52]], "largest_force_eV_per_A": 0.039}, "notes_on_the_results": {"warnings": ["Cu₃VS₄'s bare levels, and so the dipole, are those of its partly filled plane, and may be far from a real surface's. So may the line-up, where the crystals hardly bond.", "Alone, the slab of Cu₃VS₄ has rearranged, moving an atom of Cu by 3.9 Å. Its bare levels are that slab's, and the work is measured against it.", "The joined cell is the search's own, and wasn't started again from the lower bare film, so it may not be the lowest. A lower one would have a higher work, and could have another line-up and dipole.", "The comparison with measurements had each search's own bare slabs and joined cell, so it doesn't test a work that is found this way."]}, "run_times": ["structure search with the learned potential PET-MAD and D3 (216 atoms): 444 s on 16 vCPUs (AMD EPYC).", "r²SCAN+rVV10 potentials and edges of a bulk crystal in our DFT code, 2 runs (8 to 16 atoms): 4 to 8 s each on 16 vCPUs (AMD EPYC).", "HSE06 band edges of a bulk crystal in our DFT code, 2 runs (8 to 16 atoms): 11 to 13 s each on 16 vCPUs (AMD EPYC).", "r²SCAN+rVV10 relaxation of a slab in our DFT code, 3 runs (96 to 216 atoms): 174 to 1,738 s each on 16 vCPUs (AMD EPYC, Intel Xeon).", "r²SCAN+rVV10 single point of a slab in our DFT code, 3 runs (96 to 216 atoms): 58 to 552 s each on 16 vCPUs (AMD EPYC, Intel Xeon).", "r²SCAN+rVV10 relaxation of the film that starts from the table's slab in our DFT code (96 atoms): 201 s on 16 vCPUs (Intel Xeon).", "r²SCAN+rVV10 single point of the film that starts from the table's slab in our DFT code (96 atoms): 118 s on 16 vCPUs (Intel Xeon).", "HSE06 band edges of TcP₃, at listed points and over the zone, in our DFT code (16 atoms): 15 s on 16 vCPUs (AMD EPYC).", "HSE06 band edges of Cu₃VS₄, at listed points and over the zone, in our DFT code (8 atoms): 15 s on 16 vCPUs (Intel Xeon)."]}